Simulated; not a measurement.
{"material": "Fm-3m PbSe(100) on F-43m HoAuSn(100)", "family": "junctions of semiconductors and insulators", "design": {"substrate": "HoAuSn", "film": "PbSe", "fit": 1}, "method": "One abrupt interface between two stoichiometric slabs in vacuum, at 0 K, with the film strained to the substrate. Indices are on the axes of each space group's standard setting. Each crystal was relaxed beforehand in r²SCAN+rVV10 in VASP. The learned potential PET-MAD ranked its faces and endings, and with D3 chose the arrangement, and but for magnetic metals and some other magnets set the film's thinning and inner displacements and each slab's far face, which DFT holds as they are. r²SCAN+rVV10 in our DFT code (PAW, 480 eV, dipole correction) relaxed up to 6 Å on each side of the interface, and the same atoms of each slab alone, for up to three pairs of endings. The values are those of the pair with the highest work of separation less the cost of its two cuts, which is the potential's less what the bare slabs gain in DFT. Band edges are those of the unstrained bulk crystals in HSE06, plus any spin–orbit shift, lined up by the atoms' potentials in each slab's middle, and followed to the interface along any field there. The spin–orbit shifts of HoAuSn and PbSe are HSE06's own, on that build. They're how far the whole zone's edges move, against the mean potential, when the coupling is turned on.", "check_against_measurements": {"summary": "The valence offsets were compared with published measurements on 103 pairs, whatever face was measured, and the conduction offsets on 40, many of them derived from measured gaps. They were 0.91 and 0.93 eV off (root mean square). Half of the valence offsets were within 0.38 eV, but 19 missed by over 1 eV, and the worst by 3.9 eV. Sorted afterwards, those with a face that is said to be made neutral by a partly filled plane, or with a warning of a field, did no better than predicting no change, and those with a gap of over 6 eV were about 1.2 eV off. The work and the dipole are unchecked. About a fifth of the library was added after this comparison: most of its magnets, ordered alloys and semimetals, every crystal of over 24 atoms, and those with Pr, Nd or a noble gas.", "properties": {"valence offset": {"bar": "missed, with a mean error in a change of 0.92 eV, against a bar of 0.35 and 1.76 for predicting no change", "least_change_taken_as_resolved": "0.95 eV"}, "conduction offset": {"bar": "missed, with a mean error in a change of 0.70 eV, against a bar of 0.35 and 1.42 for predicting no change", "least_change_taken_as_resolved": "0.95 eV"}}}, "known_limit": "Where our DFT code holds a lanthanide's 4f shell in the core, it uses pslibrary's PAW files with an added f projector. That projector was set by agreement with VASP, so a repeat in VASP isn't wholly independent. Our DFT code often warns that a k-mesh, which is shifted off Γ, lacks the crystal's symmetry. For 107 bulk crystals with that warning, the HSE06 gaps were within 0.1 eV of VASP's. Its effect on the slabs is untested.", "warnings": ["The 4f electrons of Ho are held in the core, as for a trivalent atom, by pslibrary's PAW files with an added f projector that was set by agreement with VASP.", "Nothing tests how far the two crystals would react in time, or whether this interface could be grown. Other faces, endings or oxygen contents can give very different values."], "caution": "Some of these results are doubtful; see the notes after them.", "substrate": {"formula": "HoAuSn", "space_group": "F-43m", "lattice_lengths_A": [6.638, 6.638, 6.638], "face": "(100)", "cells_in_the_ending": 2, "outer_planes_before_relaxing": "Au, Ho₂Sn₂ at 1.7 Å", "on_the_relaxed_bare_face": "each element's outermost atom lies at a depth of 0.0 Å for Au, 1.0 Å for Sn and 1.2 Å for Ho", "hse06_gap_eV": 0.04, "r2scan_rvv10_gap_without_spin_orbit_coupling_eV": 0.12, "spin_orbit_coupling_included": true, "bare_ionisation_energy_eV": 3.86, "bare_electron_affinity_eV": 3.82}, "film": {"formula": "PbSe", "space_group": "Fm-3m", "lattice_lengths_A": [6.145, 6.145, 6.145], "face": "(100)", "cells_in_the_ending": 1, "outer_planes_before_relaxing": "PbSe, PbSe at 3.1 Å", "on_the_relaxed_bare_face": "each element's outermost atom lies at a depth of 0.0 Å for Se and 0.1 Å for Pb", "note": "The lattice lengths are the unstrained crystal's, and the bare levels the strained film's.", "hse06_gap_eV": 0.15, "r2scan_rvv10_gap_without_spin_orbit_coupling_eV": 0.57, "spin_orbit_coupling_included": true, "bare_ionisation_energy_eV": 4.4, "bare_electron_affinity_eV": 4.25}, "fit": "5 cells of PbSe(100) on 4 of HoAuSn(100), with [031] along [01-1], in 88.1 Å² and 164 atoms; the film is strained by −3.4% and −3.4% in the plane and +1.0% along its normal", "values": {"valence_offset_eV": null, "conduction_offset_eV": null, "work_of_separation_J_per_m2": 0.81, "shortest_distance_across_A": 2.65, "interface_dipole_eV": null, "alignment": null}, "standard_errors": {}, "definitions": {"valence_offset_eV": "The film's valence edge less the substrate's.", "conduction_offset_eV": "The film's conduction edge less the substrate's.", "work_of_separation_J_per_m2": "The energy to part the interface into two relaxed slabs, with the film still strained.", "shortest_distance_across_A": "The shortest distance between an atom of the substrate and one of the film.", "interface_dipole_eV": "How far joining raises the film's levels against the substrate's, from where a common vacuum level puts them."}, "search": ["the learned potential PET-MAD, with D3's dispersion, relaxed 32 placings, and has a work of separation of 0.90 J/m² for this one", "HoAuSn(100) is made neutral by a partly filled outer plane, and ends, before relaxing and in 2 cells of its face, in Au, Ho₂Sn₂ at 1.7 Å", "PbSe ends, before relaxing and in one cell of its face, in PbSe, PbSe at 3.1 Å", "the potential has no spin, and was given Y in place of Ho"], "other_endings": [], "bonding": "shortest distance across 2.65 Å (Se–Au, the film's atom first); contacts within 1.17 times their covalent radii and 0.7 Å of both atoms' shortest: Se–Au 2.3 per nm² at 2.65–2.91 Å, Se–Ho 1.1 per nm² at 2.86 Å, Pb–Au 2.3 per nm² at 2.89–3.21 Å, Pb–Sn 2.3 per nm² at 3.26–3.29 Å, Pb–Ho 3.4 per nm² at 3.67–3.88 Å", "structure": {"cell_A": [[0.0, 9.387, 0.0], [-9.387, 0.0, 0.0], [0.0, 0.0, 60.48]], "symbols": "Au Ho Sn Ho Sn Au Au Ho Sn Ho Sn Au Au Ho Sn Ho Sn Au Au Ho Sn Ho Sn Au Au Ho Sn Ho Sn Au Au Ho Sn Ho Sn Au Au Ho Sn Ho Sn Au Au Ho Sn Ho Sn Au Au Ho Sn Ho Sn Au Au Ho Sn Ho Sn Au Au Ho Sn Ho Sn Au Au Ho Sn Ho Sn Au Au Ho Sn Ho Sn Au Au Ho Sn Ho Sn Au Pb Se Pb Se Pb Se Pb Se Pb Se Pb Se Pb Se Pb Se Pb Se Pb Se Pb Se Pb Se Pb Se Pb Se Pb Se Pb Se Pb Se Pb Se Pb Se Pb Se Pb Se Pb Se Pb Se Pb Se Pb Se Pb Se Pb Se Pb Se Pb Se Pb Se Pb Se Pb Se Pb Se Pb Se Pb Se Pb Se Pb Se Pb Se Pb Se Pb Se", "substrate_atoms": 84, "positions_from_the_learned_potential_A": [[-2.35, 4.69, 6.93], [-4.91, 4.7, 8.21], [-2.35, 2.27, 8.12], [-9.18, 4.7, 8.22], [-2.35, 7.12, 8.12], [-0.0, 7.05, 9.87], [-0.0, 2.35, 9.87], [-2.35, 7.04, 11.54], [-9.38, 4.69, 11.55], [-2.35, 2.35, 11.54], [-4.71, 4.69, 11.55], [-2.35, 4.69, 13.22], [-7.04, 4.69, 13.22], [-4.69, 4.69, 14.88], [-2.35, 2.35, 14.88], [0.0, 4.69, 14.88], [-7.04, 2.35, 14.88], [0.0, 7.04, 16.54], [0.0, 2.35, 16.54], [-2.35, 7.04, 18.2], [0.0, 4.69, 18.2], [-2.35, 2.35, 18.2], [0.0, 0.0, 18.2], [-2.35, 4.69, 19.86], [-7.04, 4.69, 19.86], [-4.69, 4.69, 21.52], [-2.35, 2.35, 21.52], [0.0, 4.69, 21.52], [-7.04, 2.35, 21.52], [0.0, 7.04, 23.18], [0.0, 2.35, 23.18], [-2.34, 7.06, 24.85], [-9.39, 4.7, 24.86], [-2.35, 2.35, 24.85], [-9.37, 9.38, 24.87], [-2.36, 4.7, 26.52], [-7.04, 4.68, 26.52], [-9.34, 9.18, 28.22], [-2.31, 2.39, 28.2], [-9.38, 4.86, 28.19], [-7.05, 2.32, 28.27], [-9.37, 2.34, 29.69], [-7.04, 9.38, 6.93], [-0.22, 0.0, 8.21], [-7.05, 6.96, 8.12], [-4.49, 0.0, 8.22], [-7.04, 2.43, 8.12], [-4.69, 2.35, 9.87], [-4.7, 7.04, 9.87], [-7.04, 2.34, 11.54], [-4.68, 0.0, 11.55], [-7.04, 7.04, 11.54], [-0.01, 0.0, 11.55], [-7.04, 0.0, 13.22], [-2.35, 0.0, 13.22], [0.0, 0.0, 14.88], [-7.04, 7.04, 14.88], [-4.69, 0.0, 14.88], [-2.35, 7.04, 14.88], [-4.69, 2.35, 16.54], [-4.69, 7.04, 16.54], [-7.04, 2.35, 18.2], [-4.69, 0.0, 18.2], [-7.04, 7.04, 18.2], [-4.69, 4.69, 18.2], [-7.04, 0.0, 19.86], [-2.35, 0.0, 19.86], [0.0, 0.0, 21.52], [-7.04, 7.04, 21.52], [-4.69, 0.0, 21.52], [-2.35, 7.04, 21.52], [-4.69, 2.35, 23.18], [-4.69, 7.04, 23.18], [-7.04, 2.33, 24.85], [-4.69, 0.01, 24.88], [-7.03, 7.03, 24.86], [-4.7, 4.68, 24.86], [-7.01, 9.37, 26.55], [-2.33, 0.02, 26.54], [-4.73, 4.44, 28.23], [-7.09, 7.0, 28.23], [-4.68, 0.27, 28.3], [-2.27, 7.06, 28.16], [-4.66, 6.99, 29.43], [-4.39, 9.24, 53.55], [-7.2, 0.79, 53.54], [-7.2, 0.78, 50.62], [-4.38, 9.23, 50.62], [-4.39, 9.24, 47.41], [-7.21, 0.79, 47.41], [-7.21, 0.79, 44.31], [-4.39, 9.24, 44.31], [-4.39, 9.24, 41.21], [-7.21, 0.79, 41.21], [-7.21, 0.79, 38.1], [-4.39, 9.24, 38.1], [-4.37, 9.28, 35.06], [-7.19, 0.79, 34.95], [-7.27, 0.85, 31.69], [-4.47, 9.3, 31.14], [-0.64, 1.73, 53.55], [-3.45, 2.67, 53.54], [-3.44, 2.66, 50.62], [-0.63, 1.72, 50.62], [-0.63, 1.73, 47.41], [-3.45, 2.66, 47.41], [-3.45, 2.66, 44.31], [-0.63, 1.73, 44.31], [-0.63, 1.73, 41.21], [-3.45, 2.66, 41.21], [-3.45, 2.66, 38.1], [-0.63, 1.73, 38.1], [-0.65, 1.68, 35.06], [-3.43, 2.65, 35.06], [-3.35, 2.63, 31.29], [-0.74, 1.55, 32.11], [-2.51, 5.48, 53.55], [-5.33, 6.43, 53.54], [-5.32, 6.41, 50.62], [-2.5, 5.47, 50.62], [-2.51, 5.48, 47.41], [-5.33, 6.42, 47.41], [-5.33, 6.42, 44.31], [-2.51, 5.48, 44.31], [-2.51, 5.48, 41.21], [-5.33, 6.42, 41.21], [-5.33, 6.42, 38.1], [-2.51, 5.48, 38.1], [-2.52, 5.48, 34.95], [-5.35, 6.44, 35.08], [-5.54, 6.36, 32.07], [-2.54, 5.41, 32.01], [-8.15, 7.36, 53.55], [-1.57, 8.3, 53.54], [-1.57, 8.29, 50.62], [-8.14, 7.35, 50.62], [-8.14, 7.36, 47.41], [-1.57, 8.3, 47.41], [-1.57, 8.3, 44.31], [-8.14, 7.36, 44.31], [-8.14, 7.36, 41.21], [-1.57, 8.3, 41.21], [-1.57, 8.3, 38.1], [-8.14, 7.36, 38.1], [-8.24, 7.4, 34.9], [-1.61, 8.29, 35.07], [-1.72, 8.0, 31.22], [-8.28, 7.37, 31.94], [-6.27, 3.61, 53.55], [-9.08, 4.55, 53.54], [-9.08, 4.53, 50.62], [-6.26, 3.6, 50.62], [-6.27, 3.6, 47.41], [-9.08, 4.54, 47.41], [-9.08, 4.54, 44.31], [-6.27, 3.6, 44.31], [-6.27, 3.6, 41.21], [-9.08, 4.54, 41.21], [-9.08, 4.54, 38.1], [-6.27, 3.6, 38.1], [-6.21, 3.57, 34.95], [-9.07, 4.52, 34.98], [-9.09, 4.47, 32.01], [-6.18, 3.61, 31.96]], "relaxed_positions_A": [[-2.35, 4.69, 6.93], [-4.91, 4.7, 8.21], [-2.35, 2.27, 8.12], [-9.18, 4.7, 8.22], [-2.35, 7.12, 8.12], [-0.0, 7.05, 9.87], [-0.0, 2.35, 9.87], [-2.35, 7.04, 11.54], [-9.38, 4.69, 11.55], [-2.35, 2.35, 11.54], [-4.71, 4.69, 11.55], [-2.35, 4.69, 13.22], [-7.04, 4.69, 13.22], [-4.69, 4.69, 14.88], [-2.35, 2.35, 14.88], [0.0, 4.69, 14.88], [-7.04, 2.35, 14.88], [0.0, 7.04, 16.54], [0.0, 2.35, 16.54], [-2.35, 7.04, 18.2], [0.0, 4.69, 18.2], [-2.35, 2.35, 18.2], [0.0, 0.0, 18.2], [-2.35, 4.69, 19.86], [-7.04, 4.69, 19.86], [-4.69, 4.69, 21.52], [-2.35, 2.35, 21.52], [0.0, 4.69, 21.52], [-7.04, 2.35, 21.52], [0.0, 7.04, 23.18], [0.0, 2.35, 23.18], [-2.35, 7.06, 24.84], [-9.39, 4.69, 24.83], [-2.35, 2.34, 24.83], [-9.38, 9.38, 24.86], [-2.36, 4.69, 26.47], [-7.04, 4.68, 26.47], [-9.34, 9.19, 28.19], [-2.37, 2.4, 28.17], [-9.37, 4.81, 28.1], [-7.0, 2.32, 28.22], [-9.38, 2.32, 29.57], [-7.04, 9.38, 6.93], [-0.22, 0.0, 8.21], [-7.05, 6.96, 8.12], [-4.49, 0.0, 8.22], [-7.04, 2.43, 8.12], [-4.69, 2.35, 9.87], [-4.7, 7.04, 9.87], [-7.04, 2.34, 11.54], [-4.68, 0.0, 11.55], [-7.04, 7.04, 11.54], [-0.01, 0.0, 11.55], [-7.04, 0.0, 13.22], [-2.35, 0.0, 13.22], [0.0, 0.0, 14.88], [-7.04, 7.04, 14.88], [-4.69, 0.0, 14.88], [-2.35, 7.04, 14.88], [-4.69, 2.35, 16.54], [-4.69, 7.04, 16.54], [-7.04, 2.35, 18.2], [-4.69, 0.0, 18.2], [-7.04, 7.04, 18.2], [-4.69, 4.69, 18.2], [-7.04, 0.0, 19.86], [-2.35, 0.0, 19.86], [0.0, 0.0, 21.52], [-7.04, 7.04, 21.52], [-4.69, 0.0, 21.52], [-2.35, 7.04, 21.52], [-4.69, 2.35, 23.18], [-4.69, 7.04, 23.18], [-7.04, 2.32, 24.84], [-4.69, 0.01, 24.87], [-7.03, 7.04, 24.84], [-4.7, 4.69, 24.84], [-7.02, 9.36, 26.52], [-2.33, 0.01, 26.51], [-4.75, 4.46, 28.16], [-7.14, 6.98, 28.23], [-4.68, 0.26, 28.27], [-2.22, 7.04, 28.14], [-4.64, 6.99, 29.33], [-4.4, 9.23, 53.44], [-7.21, 0.79, 53.43], [-7.21, 0.77, 50.5], [-4.39, 9.22, 50.51], [-4.4, 9.23, 47.3], [-7.21, 0.78, 47.3], [-7.21, 0.78, 44.2], [-4.4, 9.23, 44.2], [-4.4, 9.23, 41.09], [-7.21, 0.78, 41.09], [-7.21, 0.78, 37.99], [-4.4, 9.23, 37.99], [-4.37, 9.27, 34.98], [-7.19, 0.79, 34.85], [-7.29, 0.86, 31.72], [-4.48, 9.3, 31.11], [-0.65, 1.72, 53.44], [-3.46, 2.67, 53.43], [-3.45, 2.65, 50.5], [-0.64, 1.71, 50.51], [-0.64, 1.72, 47.3], [-3.46, 2.66, 47.3], [-3.46, 2.66, 44.2], [-0.64, 1.72, 44.2], [-0.64, 1.72, 41.09], [-3.46, 2.66, 41.09], [-3.46, 2.66, 37.99], [-0.64, 1.72, 37.99], [-0.67, 1.68, 34.96], [-3.44, 2.65, 34.9], [-3.38, 2.63, 31.3], [-0.73, 1.55, 31.99], [-2.52, 5.48, 53.44], [-5.34, 6.42, 53.43], [-5.33, 6.41, 50.5], [-2.51, 5.47, 50.51], [-2.52, 5.48, 47.3], [-5.34, 6.41, 47.3], [-5.34, 6.41, 44.2], [-2.52, 5.48, 44.2], [-2.52, 5.48, 41.09], [-5.34, 6.41, 41.09], [-5.34, 6.41, 37.99], [-2.52, 5.48, 37.99], [-2.54, 5.48, 34.86], [-5.37, 6.44, 34.98], [-5.52, 6.41, 32.02], [-2.57, 5.44, 31.89], [-8.15, 7.36, 53.44], [-1.58, 8.3, 53.43], [-1.58, 8.28, 50.5], [-8.15, 7.35, 50.51], [-8.15, 7.35, 47.3], [-1.58, 8.29, 47.3], [-1.58, 8.29, 44.2], [-8.15, 7.35, 44.2], [-8.15, 7.35, 41.09], [-1.58, 8.29, 41.09], [-1.58, 8.29, 37.99], [-8.15, 7.35, 37.99], [-8.23, 7.4, 34.86], [-1.62, 8.28, 34.92], [-1.73, 8.06, 31.2], [-8.29, 7.4, 31.9], [-6.28, 3.6, 53.44], [-9.09, 4.54, 53.43], [-9.09, 4.53, 50.5], [-6.27, 3.59, 50.51], [-6.27, 3.6, 47.3], [-9.09, 4.54, 47.3], [-9.09, 4.54, 44.2], [-6.27, 3.6, 44.2], [-6.27, 3.6, 41.09], [-9.09, 4.54, 41.09], [-9.09, 4.54, 37.99], [-6.27, 3.6, 37.99], [-6.22, 3.58, 34.84], [-9.08, 4.52, 34.76], [-9.09, 4.55, 31.87], [-6.21, 3.67, 31.83]], "largest_force_eV_per_A": 0.058}, "notes_on_the_results": {"warnings": ["HoAuSn's bare levels, and so the dipole, are those of its partly filled plane, and may be far from a real surface's. So may the line-up, where the crystals hardly bond.", "Spin–orbit coupling may close or invert HoAuSn's gap, so its edges may be out by a few tenths of an eV.", "Spin–orbit coupling may close or invert PbSe's gap, so its edges may be out by a few tenths of an eV.", "The comparison with measurements had no search of the whole zone, and took every spin–orbit shift from r²SCAN, so it doesn't test how the edges of HoAuSn and PbSe are found here."], "why_null": "Values of valence_offset_eV, conduction_offset_eV, interface_dipole_eV and alignment that aren't known to be sound are left out."}, "run_times": ["structure search with the learned potential PET-MAD and D3 (164 atoms): 131 s on 16 vCPUs (Intel Xeon).", "r²SCAN+rVV10 potentials and edges of a bulk crystal in our DFT code, 2 runs (2 to 3 atoms): 4 to 5 s each on 16 vCPUs (AMD EPYC).", "HSE06 band edges of a bulk crystal in our DFT code (3 atoms): 20 s on 16 vCPUs (AMD EPYC).", "HSE06 band edges of a bulk crystal in our DFT code (2 atoms): 6 s on 16 vCPUs (AMD EPYC).", "r²SCAN+rVV10 relaxation of a slab in our DFT code, 3 runs (80 to 164 atoms): 50 to 831 s each on 16 vCPUs (AMD EPYC, Intel Xeon).", "r²SCAN+rVV10 single point of a slab in our DFT code, 3 runs (80 to 164 atoms): 25 to 449 s each on 16 vCPUs (Intel Xeon).", "HSE06 band edges of HoAuSn, at listed points and over the zone, in our DFT code (3 atoms): 12 s on 16 vCPUs (AMD EPYC).", "HSE06 band edges of HoAuSn over the zone, without and with spin–orbit coupling, each started from r²SCAN, in our DFT code (3 atoms): 56 s on 16 vCPUs (Intel Xeon).", "HSE06 band edges of PbSe, at listed points and over the zone, in our DFT code (2 atoms): 9 s on 16 vCPUs (Intel Xeon).", "HSE06 band edges of PbSe over the zone, without and with spin–orbit coupling, each started from r²SCAN, in our DFT code (2 atoms): 41 s on 16 vCPUs (Intel Xeon)."]}